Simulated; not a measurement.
{"property": "local vibrational modes of a defect", "host": "SiGe, ordered as zinc blende (the real alloy is random)", "formula": "SiGe", "defect": "P on a site of Ge paired with a vacancy of Si", "symbol": "P_Ge–v_Si", "charge": "+1", "space_group_of_the_host": "F-43m", "series": ["Local modes of P on a site of Ge paired with another defect, in SiGe, ordered as zinc blende (the real alloy is random)", "Local modes of P_Ge–v_Si in SiGe, ordered as zinc blende (the real alloy is random), by charge", "Local modes of P_Ge–v_Si(+1) across hosts"], "method": "Every value is calculated by DFT, and not measured, in the plane-wave PAW program VASP 6.6.1, and is in the meta-GGA r²SCAN unless it's under another method's name. The cell has 64 sites, on the lattice of r²SCAN in our DFT code, with a shifted 2×2×2 k-mesh, a cutoff of 500 eV and the PAW files Ge_d, P_GW and Si. Its charge has a uniform background, and its forces no correction for that. Each run began with a rough one in PBEsol, from neutral atoms, whose mismatch in charge can set off a BRMIX warning there. The form and spin that it starts from were the lowest at this charge in HSE06, in a search of many sites, shapes and spins in our DFT code, on an earlier build, in which this charge is stable for some Fermi levels. That leaves out states whose carrier spreads into the host's bands. Such a search misses a lower form in about 4% of cases. r²SCAN relaxed that start, and moved the light atom (P#1) by ±0.02 Å along three axes. The other force constants began as the perfect supercell's in r²SCAN, with guessed springs for new bonds. Those that a local mode needs were then calculated, by further moves along it, until at least 95% of it lay along calculated moves. That analysis is by our own code. To compare methods, r²SCAN, the screened hybrid HSE06 and the GGAs PBEsol and RPBE were each set to relax the defect in a cell of 64 sites with one k-point, and to move it there along the highest of those modes, up to three (only the highest of a degenerate set), allowing for a small change in their shape. All keep that one lattice. Each method's own would change its values. There is no dispersion term, spin–orbit coupling, temperature or zero-point expansion of the lattice.", "lab_check": "For modes of heavier atoms, r²SCAN passed a check against 45 measured lines in semiconductors, with none in an oxide. It found no mode for one. Its harmonic values of the rest were 2.0% off on average and 9% at worst, and its changes between defects in one host were 8% off, with the right sign in 269 of the 270 that were over 3%. HSE06 was about 2% off, and PBEsol and RPBE 3 to 4% too low. Over both H and heavier atoms, 45 isotope shifts were 4.6% off. Most of the measured lines were read in abstracts, reviews and tables, and no mode in a gap of the host's bands was among them.", "known_error": "No larger cell was tried in this host. In silicon, a cell of this size with this k-mesh mostly gave wavenumbers up to 3% lower than one of 216 sites, and another structure for H beside Pt or Ag. Harder PAW files at 950 eV changed 115 defects' modes by 0.5% on average and 7% at most. Moving every atom changed three defects' by at most 0.2%. A mode near a band's edge can count as local in one cell and not in another, and one can be missed if it's weakly localised, above all in a gap, or if it lies mostly on a displaced neighbour. Under 1,000 cm⁻¹ HSE06's values, which come from its forces, are now and then rough. ", "definitions": "A local mode here lies outside the perfect crystal's phonon bands (over 1% above their top, or in a gap and 2.5% clear of them), and has at least 30% of its kinetic energy on the light atoms and their neighbours. The defect's other atoms may have modes of their own, which are given apart, and only where they were calculated and lie over 2% above the bands. The point group is that of the atoms within about 3 Å of the defect, to 0.05 Å. Modes that it makes degenerate are given as one, at their mean, since the cell's shape and its k-points can split them, and can lower the point group too. Wavenumbers are harmonic unless they're called anharmonic, and are for each element's commonest isotope. Whether a mode shows in infrared absorption or Raman scattering isn't calculated. A light atom's force constants and own wavenumbers are with every other atom held, along its three principal axes, and aren't lines of a spectrum. Its quartiles are those of the wavenumbers among which its kinetic energy along that axis is shared once all atoms move. Inside the host's bands these are rough, since they rest mostly on the perfect crystal's force constants, and are no sharp lines. A small v is a vacancy.", "notes": ["The perfect host's force constants were calculated with the PAW file Ge_d_GW in place of Ge_d.", "In the search this charge was stable over less than 0.15 eV of Fermi levels in HSE06 and not stable in r²SCAN, so it may not occur in equilibrium."], "structure_in_r²SCAN": {"shape": "One P lies on a 4-fold site of Ge, with 3 Si at 2.30 Å. A 4-fold site of Si is empty, 2.44 Å from the P.", "point_group": "C3v", "atoms_Å": {"P#1": "0.000 0.000 0.000", "Si#2": "-1.303 -1.339 1.340", "Si#3": "1.340 -1.339 -1.304", "Si#4": "1.340 1.304 1.339"}, "largest_force_left_eV/Å": 0.005}, "electrons_in_r²SCAN": {"net_spin_μB": 0, "least_gap_within_one_spin_at_the_k_point_eV": 0.32, "energies_of_other_net_spins_above_it_unrelaxed_with_64_sites_and_one_k_point_eV": {"2 μB": 0.85}}, "top_of_the_host's_phonon_bands_in_r²SCAN": "416 cm⁻¹, from the force constants of a perfect cell of 216 sites.", "local_modes": [{"r²SCAN_wavenumber_cm⁻¹": 436, "degeneracy": 2, "split_in_this_cell_into_cm⁻¹": [436, 436], "lies": "5% above the host's phonon bands", "shares_of_its_kinetic_energy": {"P#1": 0.41, "Si#3": 0.17, "Si#2": 0.17, "Si#4": 0.17}, "by_method_with_64_sites_and_one_k_point_cm⁻¹": {"r²SCAN": 441, "HSE06": 452, "PBEsol": 425, "RPBE": 433}, "methods'_range_as_%_of_their_mean": 6.1}], "light_atoms_in_r²SCAN": [{"atom": "P#1", "neighbours_Å": {"Si#2": 2.3, "Si#4": 2.3, "Si#3": 2.3}, "principal_axes": [{"axis": "0.81 0.46 -0.35", "force_constant_eV/Å²": 12.3, "own_wavenumber_cm⁻¹": 329, "quartiles_cm⁻¹": [220, 250, 440]}, {"axis": "-0.07 0.67 0.74", "force_constant_eV/Å²": 12.3, "own_wavenumber_cm⁻¹": 328, "quartiles_cm⁻¹": [220, 250, 440]}, {"axis": "-0.58 0.58 -0.58", "force_constant_eV/Å²": 5.12, "own_wavenumber_cm⁻¹": 212, "quartiles_cm⁻¹": [150, 180, 210]}]}], "bonds_by_method_with_64_sites_and_one_k_point_Å": {"mean from P#1 to Si#2, Si#4 and Si#3": {"r²SCAN": 2.307, "HSE06": 2.305, "PBEsol": 2.319, "RPBE": 2.316}}, "host_crystal": {"primitive_cell_Å": ["2.7734 -2.7734 0.0000", "-2.7734 0.0000 -2.7734", "2.7734 2.7734 0.0000"], "supercell_matrices": {"64 sites": [[2, 4, 2], [2, 0, 2], [2, 0, -2]]}}, "run_times": ["r²SCAN relaxation, force constants and local modes, in VASP, in the small cell, on a 2×2×2 k-mesh (63 atoms): 3,251 s on 32 vCPUs (AMD EPYC).", "r²SCAN relaxation and displacements, in VASP, in the small cell (63 atoms): 1,079 s on 16 vCPUs (AMD EPYC).", "HSE06 relaxation and displacements, in VASP, in the small cell (63 atoms): 1,094 s on 32 vCPUs (AMD EPYC).", "PBEsol relaxation and displacements, in VASP, in the small cell (63 atoms): 306 s on 16 vCPUs (AMD EPYC).", "RPBE relaxation and displacements, in VASP, in the small cell (63 atoms): 322 s on 16 vCPUs (AMD EPYC).", "r²SCAN single point at another spin, in VASP, in the small cell (63 atoms): 130 s on 16 vCPUs (AMD EPYC)."]}